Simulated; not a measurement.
{"property": "energy of slip along a plane", "host": "SiC", "host_structure": "wurtzite", "slip": "slip by [0 0 0 1] on (1 0 -1 0)", "series": ["The slip by [0 0 0 1] on (1 0 -1 0) in wurtzite crystals", "Slip in wurtzite SiC"], "definition": "It's the generalised stacking-fault energy: the excess over the perfect crystal, for each unit of area, as the crystal above a plane slips on that below. Its highest value is the unstable fault energy, and isn't a dislocation's Peierls barrier. On the straight path the atoms and the cell relax only along the normal. Its second half mirrors its first. No atom relaxes along the vector, and the plane keeps its smallest cell, so a lower route may exist. Where the plane has unlike gaps between its layers of atoms, the curve is for one of them, which the structure shows.", "method": "r²SCAN, with plane waves and PAW, in a leaning periodic cell of 32 atoms with no vacuum, and one slip plane in its 21 Å. The learned potential PET-MAD mapped 187 shifts, up to 1.8 Å to either side of the straight path. It found no route over 4% lower, and r²SCAN's top fell by under 2% when it was shaken and freed sideways. The plane waves faded out smoothly about a cutoff of 390 eV, with Gaussian smearing of 0.05 eV, and energies are taken to zero width. It was relaxed on 9×6×1 k-points, and its energy is on 15×9×1. The DFT code's search for lower electronic states ran on each final structure, and included magnetic ones. HSE06, PBEsol and LDA repeated the highest points as single points on r²SCAN's structures, at 390, 390 and 390 eV. The structures were scaled by 1.000 for PBEsol and 0.994 for LDA, which brings the pure host to that functional's own volume. HSE06 took the coarser mesh, and its energies add r²SCAN's change from that to the finer one. There is no spin–orbit coupling, and no vibration or temperature. Neighbours are listed out to 2.30 Å, or to 1.22 times the nearest one's distance if that is more.", "known_errors": "The energy of slip hasn't been checked against measurements. Cells half as long again moved six curves' tops by 0.3% on average. A search on a wider grid, with about four times the points, found no lower unbroken path for any of 20 curves drawn at random.", "geometry_r2SCAN": {"vector_in_the_printed_cells_ang": [0.0, -5.048, 0.0], "its_length_ang": 5.048, "gap_between_the_atomic_planes_ang": 1.776}, "straight_path": {"highest_energy_mJ_per_m2": {"r2SCAN": 4646, "HSE06": 4913, "PBEsol": 4355, "LDA": 4492}, "agreement": "The methods agree on the sign. They span 558, or 12% of their mean size.", "its_share_of_the_vector": 0.28, "steepest_slope_r2SCAN_GPa": 48.54, "curve_r2SCAN": {"share_of_the_vector": [0.062, 0.125, 0.188, 0.25, 0.28, 0.312, 0.375, 0.438, 0.5], "energy_mJ_per_m2": [502, 1817, 3301, 4427, 4646, 4439, 3588, 2956, 2737], "restoring_stress_GPa": [31.02, 48.36, 43.21, 25.37, 2.24, -23.61, -25.47, -13.83, 0.0], "expansion_along_the_normal_ang": [0.0, 0.04, 0.13, 0.22, 0.21, 0.13, 0.11, 0.15, 0.16], "gap_on_the_mesh_eV": [2.78, 2.31, 1.18, 0.12, 0.0, 0.55, 1.51, 1.94, 2.24], "shortest_distance_across_the_plane_ang": ["Si–C 1.84", "Si–C 1.86", "Si–C 1.96", "Si–C 2.16", "Si–C 2.30", "C–C 2.11", "C–C 1.79", "C–C 1.69", "C–C 1.67"]}, "at_the_highest_point_r2SCAN": {"on_the_coarser_mesh_mJ_per_m2": 4639, "nearest_inequivalent_atoms": [{"element": "C", "height_ang": -1.88, "neighbours_ang": "2 Si at 1.862, 1 Si at 1.883, 1 Si at 1.898", "bader_charge_e": -2.87}, {"element": "Si", "height_ang": -1.84, "neighbours_ang": "2 C at 1.833, 1 C at 1.898, 1 C at 1.916", "bader_charge_e": 2.92}, {"element": "C", "height_ang": -1.06, "neighbours_ang": "2 Si at 1.833, 1 Si at 1.897", "bader_charge_e": -2.37}, {"element": "Si", "height_ang": -1.04, "neighbours_ang": "2 C at 1.862, 1 C at 1.897", "bader_charge_e": 2.45}, {"element": "Si", "height_ang": 1.06, "neighbours_ang": "2 C at 1.855, 1 C at 1.898", "bader_charge_e": 2.12}, {"element": "C", "height_ang": 1.12, "neighbours_ang": "2 Si at 1.826, 1 Si at 1.898", "bader_charge_e": -2.38}], "cell_ang": [[3.075, 0.0, 0.0], [0.0, 5.048, 0.0], [0.0, -1.414, 21.519]], "atoms_ang": ["Si 0.000 -0.003 0.781", "C 0.000 3.148 0.779", "Si 1.538 2.521 1.668", "C 1.538 0.624 1.667", "Si 1.538 -0.003 3.446", "C 1.538 3.148 3.442", "Si 0.000 2.521 4.329", "C 0.000 0.624 4.332", "Si 0.000 -0.003 6.115", "C 0.000 3.148 6.104", "Si 1.538 2.521 6.983", "C 1.538 0.624 6.996", "Si 1.538 -0.003 8.807", "C 1.538 3.148 8.759", "Si 0.000 2.521 9.601", "C 0.000 0.624 9.583", "Si 0.000 3.632 11.705", "C 0.000 1.735 11.764", "Si 1.538 1.108 12.524", "C 1.538 -0.790 12.532", "Si 1.538 3.632 14.313", "C 1.538 1.735 14.312", "Si 0.000 1.108 15.196", "C 0.000 -0.790 15.195", "Si 0.000 3.632 16.973", "C 0.000 1.735 16.972", "Si 1.538 1.108 17.861", "C 1.538 -0.790 17.858", "Si 1.538 3.632 19.636", "C 1.538 1.735 19.635", "Si 0.000 1.108 20.524", "C 0.000 -0.790 20.522"]}}, "perfect_crystal_r2SCAN": {"space_group": "P6_3mc (186)", "unstrained_cell_to_which_the_indices_refer": {"a_ang": 3.075, "b_ang": 3.075, "c_ang": 5.048, "alpha": 90.0, "beta": 90.0, "gamma": 120.0}, "bulk_modulus_at_fixed_shape_and_sites_GPa": 227, "unstrained_gap_eV": 2.66, "atoms": [{"element": "Si", "neighbours_ang": "3 C at 1.883, 1 C at 1.897", "bader_charge_e": 2.9}, {"element": "C", "neighbours_ang": "3 Si at 1.883, 1 Si at 1.897", "bader_charge_e": -2.9}]}, "run_times": ["r²SCAN relaxation of the perfect crystal, in the DFT code (4 atoms): 8 s on 8 vCPUs (AMD EPYC).", "a search of paths of slip on the learned potential PET-MAD (20 atoms): 43 s on 16 vCPUs (AMD EPYC).", "r²SCAN single points of the perfect crystal, in the DFT code (32 atoms): 74 s on 8 vCPUs (Intel Xeon).", "r²SCAN relaxations and single points along a slip, in the DFT code, 10 runs (32 atoms): 52 to 186 s each on 16 vCPUs (AMD EPYC, Intel Xeon, Intel Xeon 6975P-C).", "HSE06 single points on r²SCAN's structures, in the DFT code (32 atoms): 933 s on 16 vCPUs (Intel Xeon).", "PBEsol search for the perfect crystal's volume, in the DFT code (4 atoms): 11 s on 8 vCPUs (Intel Xeon).", "PBEsol single points on r²SCAN's structures, in the DFT code (32 atoms): 61 s on 16 vCPUs (Intel Xeon).", "LDA search for the perfect crystal's volume, in the DFT code (4 atoms): 10 s on 8 vCPUs (Intel Xeon).", "LDA single points on r²SCAN's structures, in the DFT code (32 atoms): 56 s on 16 vCPUs (Intel Xeon)."]}